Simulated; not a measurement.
{"material": "amorphous Si₆₈Mg₃₂ oxynitride with 18% N", "family": "silicate, aluminate and oxynitride glasses", "design": {"Al": 0, "Mg": 32, "Sr": 0, "La": 0, "Y": 0, "Sc": 0, "Ta": 0, "Ti": 0, "nitrogen": 18}, "nominal_atomic_percent": {"Si": 26.76, "Mg": 12.59, "O": 49.73, "N": 10.92}, "method": "One small cell of this glass, which a learned potential quenched from the melt. r²SCAN in the DFT code relaxed the atoms without spin, in a cell whose volume the potential had set, and HSE06 was run on the result. A gap lies between a cell's highest filled and lowest empty levels at Γ, so tail and defect states count. The formation energy is from the elements' crystals and O₂ and N₂ molecules, with no correction. The quench is many orders of magnitude faster than any real melt's, and the glass has no hydrogen or pores, so a deposited film may be denser or lighter. This composition may crystallise, unmix or lose nitrogen when it is really melted.", "check_against_measurements": "None of these values has been checked against measurements.", "atoms_in_the_cell": {"Mg": 10, "N": 10, "O": 39, "Si": 22}, "shows_crystalline_order": false, "formation_energy_ev_per_atom": -2.492, "r2scan_gap_ev": 3.823, "hse06_gap_ev": 4.788, "relaxation": {"converged": true, "steps": 7, "energy_change_ev": -0.104, "largest_force_left_ev_per_angstrom": 0.018}, "structure_from_the_learned_potential": {"cubic_cell_side_angstrom": 10.117, "positions_angstrom": {"Mg": [[7.376, 4.335, 4.876], [7.427, 1.003, 3.697], [9.34, 1.05, 1.108], [0.071, 8.752, 3.127], [2.3, 2.105, 8.489], [1.524, 9.224, 7.141], [1.426, 4.149, 6.008], [5.621, 5.738, 2.413], [9.925, 7.51, 0.38], [1.697, 6.984, 5.305]], "N": [[5.562, 7.031, 7.201], [8.229, 9.877, 6.766], [3.854, 9.461, 2.07], [2.804, 2.358, 1.855], [2.15, 4.717, 2.201], [5.382, 9.462, 7.224], [6.145, 7.764, 2.536], [0.114, 9.025, 8.78], [5.547, 4.579, 5.796], [6.447, 2.677, 10.09]], "O": [[3.772, 6.807, 2.498], [2.713, 9.561, 9.678], [2.945, 8.02, 6.598], [5.166, 1.678, 2.409], [1.086, 3.531, 7.803], [8.772, 7.463, 6.96], [0.411, 8.711, 5.532], [7.75, 5.16, 6.78], [3.324, 2.956, 5.596], [0.182, 5.618, 5.97], [2.196, 0.92, 6.768], [3.017, 0.807, 4.106], [9.693, 5.595, 8.594], [7.409, 8.485, 8.97], [0.569, 3.882, 0.248], [1.383, 7.241, 3.393], [4.885, 8.09, 9.697], [6.238, 0.763, 5.087], [6.729, 1.799, 7.514], [4.539, 8.3, 4.655], [8.452, 2.796, 4.331], [8.714, 3.229, 8.698], [0.987, 2.396, 4.883], [0.089, 2.595, 2.354], [1.6, 6.957, 0.757], [5.845, 4.827, 8.651], [8.196, 8.189, 4.422], [7.395, 5.692, 3.447], [3.834, 3.062, 9.063], [2.841, 5.357, 5.318], [8.315, 0.78, 9.329], [7.494, 0.963, 1.755], [9.48, 0.526, 3.658], [0.417, 9.531, 1.268], [5.238, 0.404, 0.115], [4.493, 4.189, 3.48], [0.966, 1.364, 9.82], [4.749, 4.425, 1.02], [8.873, 7.547, 2.054]], "Si": [[4.622, 8.176, 3.017], [4.537, 8.19, 6.3], [9.174, 5.93, 7.06], [2.423, 1.633, 5.359], [10.114, 4.009, 8.875], [7.526, 2.171, 8.856], [9.814, 2.082, 3.893], [6.111, 1.4, 1.067], [3.632, 3.866, 2.125], [4.144, 9.332, 0.344], [2.135, 6.474, 2.17], [5.143, 3.724, 9.62], [8.931, 8.618, 5.822], [4.084, 4.354, 5.107], [1.332, 3.339, 1.568], [3.651, 1.001, 2.608], [6.073, 5.401, 7.129], [8.613, 9.507, 8.438], [7.65, 7.29, 3.084], [6.584, 0.434, 6.58], [5.885, 8.258, 8.394], [1.104, 9.868, 9.933]]}}, "structure_relaxed_by_dft": {"cubic_cell_side_angstrom": 10.117, "positions_angstrom": {"Mg": [[7.384, 4.361, 4.86], [7.456, 0.97, 3.726], [9.348, 1.052, 1.143], [0.106, 8.752, 3.155], [2.322, 2.086, 8.478], [1.514, 9.203, 7.127], [1.446, 4.162, 6.027], [5.623, 5.753, 2.398], [9.954, 7.544, 0.411], [1.703, 6.976, 5.292]], "N": [[5.551, 7.022, 7.186], [8.211, 9.882, 6.774], [3.813, 9.453, 2.041], [2.791, 2.367, 1.842], [2.158, 4.731, 2.222], [5.368, 9.463, 7.207], [6.154, 7.792, 2.488], [0.117, 9.029, 8.81], [5.545, 4.548, 5.808], [6.468, 2.665, 0.003]], "O": [[3.783, 6.797, 2.497], [2.714, 9.649, 9.653], [2.944, 8.021, 6.565], [5.151, 1.661, 2.399], [1.114, 3.521, 7.817], [8.769, 7.454, 6.969], [0.379, 8.696, 5.522], [7.732, 5.165, 6.781], [3.309, 2.956, 5.635], [0.16, 5.598, 5.954], [2.189, 0.901, 6.749], [3.028, 0.818, 4.09], [9.693, 5.573, 8.58], [7.39, 8.489, 8.975], [0.572, 3.921, 0.267], [1.396, 7.245, 3.397], [4.835, 8.084, 9.659], [6.227, 0.788, 5.086], [6.707, 1.802, 7.53], [4.567, 8.306, 4.631], [8.451, 2.783, 4.339], [8.731, 3.207, 8.687], [0.991, 2.399, 4.882], [0.091, 2.605, 2.36], [1.613, 6.972, 0.763], [5.855, 4.807, 8.661], [8.148, 8.214, 4.438], [7.386, 5.716, 3.433], [3.862, 3.01, 9.077], [2.851, 5.356, 5.306], [8.308, 0.767, 9.349], [7.494, 0.921, 1.783], [9.492, 0.528, 3.648], [0.461, 9.559, 1.285], [5.258, 0.379, 0.117], [4.501, 4.167, 3.487], [0.938, 1.389, 9.803], [4.755, 4.416, 1.026], [8.897, 7.569, 2.081]], "Si": [[4.629, 8.182, 2.993], [4.536, 8.193, 6.271], [9.16, 5.916, 7.06], [2.433, 1.631, 5.351], [0.013, 3.999, 8.877], [7.531, 2.155, 8.865], [9.82, 2.083, 3.901], [6.121, 1.37, 1.078], [3.63, 3.865, 2.133], [4.134, 9.333, 0.316], [2.144, 6.49, 2.171], [5.154, 3.698, 9.629], [8.898, 8.611, 5.83], [4.085, 4.342, 5.113], [1.328, 3.369, 1.586], [3.628, 0.998, 2.571], [6.054, 5.39, 7.136], [8.613, 9.499, 8.436], [7.645, 7.316, 3.079], [6.562, 0.447, 6.582], [5.87, 8.258, 8.376], [1.101, 9.909, 9.945]]}}, "run_times": ["a learned potential's quench at 7 K/ps in LAMMPS, 4 melts to a run, 4 runs (399 to 404 atoms): 3,985 to 4,316 s each on 4 vCPUs (AMD EPYC).", "a learned potential's quench of 6 small cells in LAMMPS (79 atoms): 214 s on 4 vCPUs (AMD EPYC).", "r²SCAN relaxation, 6 runs (79 to 81 atoms): 22 to 37 s each on 16 vCPUs (AMD EPYC).", "r²SCAN single point, 6 runs (79 to 81 atoms): 5 to 11 s each on 16 vCPUs (AMD EPYC).", "HSE06 single point, 6 runs (79 to 81 atoms): 14 to 31 s each on 16 vCPUs (AMD EPYC, Intel Xeon)."]}